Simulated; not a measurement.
{"material": "P-4m2 InGaSb₂(100) [zincblende (110)] on P-43m Cu₃VS₄(110)", "family": "junctions of semiconductors and insulators", "design": {"substrate": "Cu3VS4", "film": "InGaSb2", "fit": 1}, "method": "One abrupt interface between two stoichiometric slabs in vacuum, at 0 K, with the film strained to the substrate. Indices are on the axes of each space group's standard setting. Each crystal was relaxed beforehand in r²SCAN+rVV10 in VASP. The learned potential PET-MAD ranked its faces and endings, and with D3 chose the arrangement, and but for magnetic metals and some other magnets set the film's thinning and inner displacements and each slab's far face, which DFT holds as they are. r²SCAN+rVV10 in our DFT code (PAW, 480 eV, dipole correction) relaxed up to 6 Å on each side of the interface, and the same atoms of each slab alone, for up to three pairs of endings. The values are those of the pair with the highest work of separation less the cost of its two cuts, which is the potential's less what the bare slabs gain in DFT. Band edges are those of the unstrained bulk crystals in HSE06, plus any spin–orbit shift from r²SCAN in VASP, lined up by the atoms' potentials in each slab's middle, and followed to the interface along any field there.", "check_against_measurements": {"summary": "The valence offsets were compared with published measurements on 103 pairs, whatever face was measured, and the conduction offsets on 40, many of them derived from measured gaps. They were 0.91 and 0.93 eV off (root mean square). Half of the valence offsets were within 0.38 eV, but 19 missed by over 1 eV, and the worst by 3.9 eV. Sorted afterwards, those with a face that is said to be made neutral by a partly filled plane, or with a warning of a field, did no better than predicting no change, and those with a gap of over 6 eV were about 1.2 eV off. The work and the dipole are unchecked. About a fifth of the library was added after this comparison: most of its magnets, ordered alloys and semimetals, every crystal of over 24 atoms, and those with Pr, Nd or a noble gas.", "properties": {"valence offset": {"bar": "missed, with a mean error in a change of 0.92 eV, against a bar of 0.35 and 1.76 for predicting no change", "least_change_taken_as_resolved": "0.95 eV"}, "conduction offset": {"bar": "missed, with a mean error in a change of 0.70 eV, against a bar of 0.35 and 1.42 for predicting no change", "least_change_taken_as_resolved": "0.95 eV"}}}, "warnings": ["Under this face, InGaSb₂'s ordered cell has planes with unlike shares of In and Ga, where a random alloy's are alike. So its bare levels and the values belong to this ordering and ending, and needn't be the alloy's.", "InGaSb₂ is a small ordered cell, which stands for a crystal whose mixed atoms are usually disordered. Its gap and band edges may differ from a random one's by a few tenths of an eV.", "Nothing tests how far the two crystals would react in time, or whether this interface could be grown. Other faces, endings or oxygen contents can give very different values."], "caution": "Some of these results are doubtful; see the notes after them.", "substrate": {"formula": "Cu3VS4", "space_group": "P-43m", "lattice_lengths_A": [5.342, 5.342, 5.342], "face": "(110)", "cells_in_the_ending": 1, "outer_planes_before_relaxing": "CuS, CuVS₂ at 1.9 Å (the cut goes through a plane of Cu₂S₂, and leaves it partly filled, with CuS)", "on_the_relaxed_bare_face": "each element's outermost atom lies at a depth of 0.0 Å for S, 0.3 Å for Cu and 1.8 Å for V", "hse06_gap_eV": 2.0, "r2scan_rvv10_gap_without_spin_orbit_coupling_eV": 1.19, "spin_orbit_coupling_included": true, "bare_ionisation_energy_eV": 5.3, "bare_electron_affinity_eV": 3.3}, "film": {"formula": "InGaSb2", "space_group": "P-4m2", "lattice_lengths_A": [4.445, 4.445, 6.388], "face": "(100)", "cells_in_the_ending": 1, "outer_planes_before_relaxing": "InSb, GaSb at 2.2 Å", "on_the_relaxed_bare_face": "each element's outermost atom lies at a depth of 0.0 Å for Sb, 0.7 Å for In and 2.4 Å for Ga", "note": "The lattice lengths are the unstrained crystal's, and the bare levels the strained film's.", "hse06_gap_eV": 0.11, "r2scan_rvv10_gap_without_spin_orbit_coupling_eV": 0.06, "spin_orbit_coupling_included": true, "bare_ionisation_energy_eV": 4.34, "bare_electron_affinity_eV": 4.23}, "fit": "3 cells of InGaSb₂(100) on 2 of Cu₃VS₄(110), with [011] along [1-10], in 80.7 Å² and 156 atoms; the film is strained by −1.9% and −3.4% in the plane and +2.2% along its normal", "values": {"valence_offset_eV": 1.1, "conduction_offset_eV": -0.78, "work_of_separation_J_per_m2": 0.74, "shortest_distance_across_A": 2.53, "interface_dipole_eV": 0.15, "alignment": "straddling (type I), with the lower conduction edge in InGaSb₂ and the higher valence edge in InGaSb₂"}, "standard_errors": {}, "definitions": {"valence_offset_eV": "The film's valence edge less the substrate's.", "conduction_offset_eV": "The film's conduction edge less the substrate's.", "work_of_separation_J_per_m2": "The energy to part the interface into two relaxed slabs, with the film still strained.", "shortest_distance_across_A": "The shortest distance between an atom of the substrate and one of the film.", "interface_dipole_eV": "How far joining raises the film's levels against the substrate's, from where a common vacuum level puts them."}, "search": ["the learned potential PET-MAD, with D3's dispersion, relaxed 64 placings of 2 pairs of endings, and has a work of separation of 0.73 J/m² for this one", "Cu₃VS₄ ends, before relaxing and in one cell of its face, in CuS, CuVS₂ at 1.9 Å (the cut goes through a plane of Cu₂S₂, and leaves it partly filled, with CuS)", "InGaSb₂ ends, before relaxing and in one cell of its face, in InSb, GaSb at 2.2 Å", "InGaSb₂'s indices are on its ordered cell's axes, and its (100) is the (110) face of its parent zincblende"], "other_endings": ["in the same DFT with InGaSb₂ ending in GaSb, InSb at 2.2 Å, which ranks 0.05 J/m² behind: valence offset +0.83 eV, conduction offset −1.06 eV, dipole +0.05 eV and work of separation 0.68 J/m², with a bare ionisation energy of 4.51 eV for InGaSb₂ and Ga–Cu nearest across (its joined cell's furthest atom, of Cu, moved 0.86 Å)"], "bonding": "shortest distance across 2.53 Å (Sb–Cu, the film's atom first); contacts within 1.17 times their covalent radii and 0.7 Å of both atoms' shortest: Sb–Cu 3.7 per nm² at 2.53–2.83 Å, In–Cu 1.2 per nm² at 2.58 Å, In–S 2.5 per nm² at 2.61–2.80 Å", "structure": {"cell_A": [[0.0, 7.555, 0.0], [-10.684, 0.0, 0.0], [0.0, 0.0, 60.48]], "symbols": "Cu S Cu V S S S Cu Cu S Cu V S S S Cu Cu S Cu V S S S Cu Cu S Cu V S S S Cu Cu S Cu V S S S Cu Cu S Cu V S S S Cu Cu S Cu V S S S Cu Cu S Cu V S S S Cu Cu S Cu V S S S Cu Cu S Cu V S S S Cu Cu S Cu V S S S Cu Cu S Cu V S S S Cu Ga Sb In Sb Ga Sb In Sb Ga Sb In Sb Ga Sb In Sb Ga Sb In Sb Ga Sb In Sb Ga Sb In Sb Ga Sb In Sb Ga Sb In Sb Ga Sb In Sb Ga Sb In Sb Ga Sb In Sb Ga Sb In Sb Ga Sb In Sb Ga Sb In Sb", "substrate_atoms": 96, "positions_from_the_learned_potential_A": [[-2.44, 1.99, 8.02], [-1.39, 0.12, 7.65], [-5.34, 0.02, 9.46], [-2.67, 7.54, 9.46], [-3.98, 1.86, 9.55], [-3.92, 5.79, 9.43], [-1.4, 7.52, 11.27], [-2.71, 5.66, 11.35], [-2.65, 1.87, 11.39], [-1.4, 3.78, 11.47], [-5.34, 3.78, 13.27], [-2.67, 3.78, 13.27], [-3.95, 5.58, 13.27], [-3.95, 1.98, 13.27], [-1.4, 3.78, 15.07], [-2.67, 1.89, 15.16], [-2.67, 5.67, 15.16], [-1.4, 0.0, 15.24], [-5.34, 0.0, 17.05], [-2.67, 0.0, 17.05], [-3.95, 1.8, 17.05], [-3.95, 5.75, 17.05], [-1.4, 0.0, 18.85], [-2.67, 5.67, 18.93], [-2.67, 1.89, 18.93], [-1.4, 3.78, 19.02], [-5.34, 3.78, 20.82], [-2.67, 3.78, 20.82], [-3.95, 5.58, 20.82], [-3.95, 1.98, 20.82], [-1.4, 3.78, 22.63], [-2.67, 1.89, 22.71], [-2.67, 5.67, 22.71], [-1.4, 0.0, 22.8], [-5.34, 0.08, 24.61], [-2.67, 0.06, 24.6], [-3.92, 1.87, 24.63], [-3.97, 5.82, 24.57], [-1.4, 0.05, 26.4], [-2.76, 5.77, 26.47], [-2.56, 2.02, 26.5], [-1.36, 3.98, 26.58], [-5.25, 3.55, 28.3], [-2.63, 4.01, 28.37], [-4.17, 5.61, 28.26], [-3.56, 2.08, 28.54], [-1.36, 4.6, 30.09], [-2.9, 6.22, 30.0], [-7.78, 1.99, 8.02], [-6.73, 0.12, 7.65], [-0.0, 0.02, 9.46], [-8.02, 7.54, 9.46], [-9.32, 1.86, 9.55], [-9.26, 5.79, 9.43], [-6.74, 7.52, 11.27], [-8.06, 5.66, 11.35], [-7.99, 1.87, 11.39], [-6.74, 3.78, 11.47], [0.0, 3.78, 13.27], [-8.01, 3.78, 13.27], [-9.29, 5.58, 13.27], [-9.29, 1.98, 13.27], [-6.74, 3.78, 15.07], [-8.01, 1.89, 15.16], [-8.01, 5.67, 15.16], [-6.74, 0.0, 15.24], [0.0, 0.0, 17.05], [-8.01, 0.0, 17.05], [-9.29, 1.8, 17.05], [-9.29, 5.75, 17.05], [-6.74, 0.0, 18.85], [-8.01, 5.67, 18.93], [-8.01, 1.89, 18.93], [-6.74, 3.78, 19.02], [0.0, 3.78, 20.82], [-8.01, 3.78, 20.82], [-9.29, 5.58, 20.82], [-9.29, 1.98, 20.82], [-6.74, 3.78, 22.63], [-8.01, 1.89, 22.71], [-8.01, 5.67, 22.71], [-6.74, 0.0, 22.8], [-10.68, 7.45, 24.6], [-8.01, 7.5, 24.6], [-9.33, 1.72, 24.54], [-9.25, 5.68, 24.67], [-6.75, 7.55, 26.41], [-7.9, 5.59, 26.58], [-8.12, 1.84, 26.41], [-6.71, 3.63, 26.54], [-10.59, 3.99, 28.34], [-7.93, 3.47, 28.37], [-8.87, 5.46, 28.7], [-9.45, 1.98, 28.24], [-6.56, 2.93, 30.04], [-7.82, 4.71, 30.6], [-5.28, 4.44, 51.94], [-6.37, 2.21, 52.83], [-5.59, 1.11, 50.32], [-6.37, 5.99, 50.14], [-5.53, 4.81, 47.93], [-6.47, 2.35, 47.93], [-5.54, 1.04, 45.66], [-6.34, 5.95, 45.66], [-5.53, 4.81, 43.39], [-6.47, 2.35, 43.39], [-5.54, 1.04, 41.12], [-6.34, 5.95, 41.12], [-5.53, 4.81, 38.85], [-6.47, 2.35, 38.85], [-5.48, 1.07, 36.58], [-6.34, 6.0, 36.6], [-5.54, 4.97, 34.29], [-6.41, 2.48, 34.37], [-5.62, 1.27, 31.99], [-6.17, 6.08, 31.95], [-1.72, 6.96, 51.94], [-2.81, 4.73, 52.83], [-2.03, 3.63, 50.32], [-2.81, 0.95, 50.14], [-1.97, 7.33, 47.93], [-2.91, 4.87, 47.93], [-1.98, 3.56, 45.66], [-2.78, 0.91, 45.66], [-1.97, 7.33, 43.39], [-2.91, 4.87, 43.39], [-1.98, 3.56, 41.12], [-2.78, 0.91, 41.12], [-1.97, 7.33, 38.85], [-2.91, 4.87, 38.85], [-2.02, 3.54, 36.55], [-2.74, 0.85, 36.53], [-2.15, 7.28, 34.12], [-2.89, 4.75, 34.2], [-1.67, 3.14, 32.2], [-2.86, 0.65, 31.68], [-8.84, 1.93, 51.94], [-9.93, 7.25, 52.83], [-9.15, 6.15, 50.32], [-9.93, 3.47, 50.14], [-9.1, 2.29, 47.93], [-10.03, 7.39, 47.93], [-9.1, 6.08, 45.66], [-9.9, 3.43, 45.66], [-9.1, 2.29, 43.39], [-10.03, 7.39, 43.39], [-9.1, 6.08, 41.12], [-9.9, 3.43, 41.12], [-9.1, 2.29, 38.85], [-10.03, 7.39, 38.85], [-9.12, 6.1, 36.57], [-9.93, 3.46, 36.66], [-9.02, 2.34, 34.47], [-10.17, 7.49, 34.37], [-8.9, 5.75, 32.7], [-9.6, 3.1, 32.08]], "relaxed_positions_A": [[-2.44, 1.99, 8.02], [-1.39, 0.12, 7.65], [-5.34, 0.02, 9.46], [-2.67, 7.54, 9.46], [-3.98, 1.86, 9.55], [-3.92, 5.79, 9.43], [-1.4, 7.52, 11.27], [-2.71, 5.66, 11.35], [-2.65, 1.87, 11.39], [-1.4, 3.78, 11.47], [-5.34, 3.78, 13.27], [-2.67, 3.78, 13.27], [-3.95, 5.58, 13.27], [-3.95, 1.98, 13.27], [-1.4, 3.78, 15.07], [-2.67, 1.89, 15.16], [-2.67, 5.67, 15.16], [-1.4, 0.0, 15.24], [-5.34, 0.0, 17.05], [-2.67, 0.0, 17.05], [-3.95, 1.8, 17.05], [-3.95, 5.75, 17.05], [-1.4, 0.0, 18.85], [-2.67, 5.67, 18.93], [-2.67, 1.89, 18.93], [-1.4, 3.78, 19.02], [-5.34, 3.78, 20.82], [-2.67, 3.78, 20.82], [-3.95, 5.58, 20.82], [-3.95, 1.98, 20.82], [-1.4, 3.78, 22.63], [-2.67, 1.89, 22.71], [-2.67, 5.67, 22.71], [-1.4, 0.0, 22.8], [-5.34, 0.08, 24.6], [-2.67, 0.05, 24.6], [-3.92, 1.87, 24.63], [-3.97, 5.82, 24.57], [-1.39, 0.05, 26.4], [-2.76, 5.77, 26.47], [-2.55, 2.01, 26.5], [-1.36, 3.98, 26.57], [-5.25, 3.58, 28.32], [-2.63, 4.02, 28.37], [-4.15, 5.64, 28.28], [-3.59, 2.09, 28.51], [-1.35, 4.59, 30.08], [-2.85, 6.24, 30.0], [-7.78, 1.99, 8.02], [-6.73, 0.12, 7.65], [0.0, 0.02, 9.46], [-8.02, 7.54, 9.46], [-9.32, 1.86, 9.55], [-9.26, 5.79, 9.43], [-6.74, 7.52, 11.27], [-8.06, 5.66, 11.35], [-7.99, 1.87, 11.39], [-6.74, 3.78, 11.47], [0.0, 3.78, 13.27], [-8.01, 3.78, 13.27], [-9.29, 5.58, 13.27], [-9.29, 1.98, 13.27], [-6.74, 3.78, 15.07], [-8.01, 1.89, 15.16], [-8.01, 5.67, 15.16], [-6.74, 0.0, 15.24], [0.0, 0.0, 17.05], [-8.01, 0.0, 17.05], [-9.29, 1.8, 17.05], [-9.29, 5.75, 17.05], [-6.74, 0.0, 18.85], [-8.01, 5.67, 18.93], [-8.01, 1.89, 18.93], [-6.74, 3.78, 19.02], [0.0, 3.78, 20.82], [-8.01, 3.78, 20.82], [-9.29, 5.58, 20.82], [-9.29, 1.98, 20.82], [-6.74, 3.78, 22.63], [-8.01, 1.89, 22.71], [-8.01, 5.67, 22.71], [-6.74, 0.0, 22.8], [-10.68, 7.46, 24.6], [-8.01, 7.51, 24.6], [-9.33, 1.73, 24.54], [-9.25, 5.68, 24.66], [-6.74, 7.55, 26.4], [-7.88, 5.59, 26.57], [-8.11, 1.83, 26.4], [-6.7, 3.63, 26.52], [-10.58, 3.97, 28.35], [-7.92, 3.47, 28.36], [-8.88, 5.46, 28.67], [-9.44, 1.97, 28.23], [-6.58, 2.96, 30.05], [-7.85, 4.74, 30.58], [-5.28, 4.46, 51.95], [-6.38, 2.23, 52.84], [-5.6, 1.13, 50.33], [-6.37, 6.0, 50.15], [-5.54, 4.82, 47.94], [-6.47, 2.36, 47.94], [-5.54, 1.05, 45.67], [-6.34, 5.96, 45.67], [-5.54, 4.82, 43.4], [-6.47, 2.36, 43.4], [-5.54, 1.05, 41.13], [-6.34, 5.96, 41.13], [-5.54, 4.82, 38.86], [-6.47, 2.36, 38.86], [-5.48, 1.08, 36.61], [-6.35, 6.01, 36.61], [-5.56, 4.97, 34.3], [-6.41, 2.47, 34.38], [-5.62, 1.23, 32.03], [-6.16, 6.06, 31.94], [-1.72, 6.98, 51.95], [-2.82, 4.75, 52.84], [-2.04, 3.64, 50.33], [-2.81, 0.97, 50.15], [-1.98, 7.34, 47.94], [-2.91, 4.88, 47.94], [-1.98, 3.57, 45.67], [-2.78, 0.93, 45.67], [-1.98, 7.34, 43.4], [-2.91, 4.88, 43.4], [-1.98, 3.57, 41.13], [-2.78, 0.93, 41.13], [-1.98, 7.34, 38.86], [-2.91, 4.88, 38.86], [-2.03, 3.55, 36.56], [-2.74, 0.86, 36.53], [-2.15, 7.29, 34.13], [-2.92, 4.76, 34.21], [-1.68, 3.14, 32.23], [-2.87, 0.66, 31.69], [-8.84, 1.94, 51.95], [-9.94, 7.26, 52.84], [-9.16, 6.16, 50.33], [-9.94, 3.48, 50.15], [-9.1, 2.3, 47.94], [-10.03, 7.4, 47.94], [-9.1, 6.09, 45.67], [-9.9, 3.45, 45.67], [-9.1, 2.3, 43.4], [-10.03, 7.4, 43.4], [-9.1, 6.09, 41.13], [-9.9, 3.45, 41.13], [-9.1, 2.3, 38.86], [-10.03, 7.4, 38.86], [-9.13, 6.1, 36.58], [-9.94, 3.46, 36.66], [-9.02, 2.35, 34.47], [-10.17, 7.49, 34.38], [-8.92, 5.77, 32.68], [-9.6, 3.09, 32.06]], "largest_force_eV_per_A": 0.04}, "notes_on_the_results": {"warnings": ["Cu₃VS₄'s bare levels, and so the dipole, are those of its partly filled plane, and may be far from a real surface's. So may the line-up, where the crystals hardly bond.", "r²SCAN inverts InGaSb₂'s bands, at least with spin–orbit coupling, so its shifts are those of its p and s levels at Γ, which were told apart once beforehand. Its edges are less sure for that."]}, "run_times": ["structure search with the learned potential PET-MAD and D3 (156 atoms): 432 s on 16 vCPUs (AMD EPYC).", "r²SCAN+rVV10 potentials and edges of a bulk crystal in our DFT code, 2 runs (4 to 8 atoms): 4 to 8 s each on 16 vCPUs (AMD EPYC).", "HSE06 band edges of a bulk crystal in our DFT code, 2 runs (4 to 8 atoms): 6 to 13 s each on 16 vCPUs (AMD EPYC).", "r²SCAN+rVV10 relaxation of a slab in our DFT code, 5 runs (60 to 156 atoms): 66 to 274 s each on 16 vCPUs (AMD EPYC, Intel Xeon).", "r²SCAN+rVV10 single point of a slab in our DFT code, 5 runs (60 to 156 atoms): 46 to 331 s each on 16 vCPUs (AMD EPYC)."]}